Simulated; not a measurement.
{"material": "P6₃/mmc Ru(10-10) on I4₁/a SrMoO₄(101)", "family": "metals on semiconductors and insulators", "design": {"substrate": "SrMoO4", "film": "Ru", "fit": 1}, "method": "One abrupt interface between two stoichiometric slabs in vacuum, at 0 K, with the film strained to the substrate. Indices are on the axes of each space group's standard setting. Each crystal was relaxed beforehand in r²SCAN+rVV10 in VASP. The learned potential PET-MAD ranked its faces and endings, and with D3 chose the arrangement, and but for magnetic metals and some other magnets set the film's thinning and inner displacements and each slab's far face, which DFT holds as they are. r²SCAN+rVV10 in our DFT code (PAW, 480 eV, dipole correction) relaxed up to 6 Å on each side of the interface, and the same atoms of each slab alone, for up to three pairs of endings. The values are those of the pair with the highest work of separation less the cost of its two cuts, which is the potential's less what the bare slabs gain in DFT. Band edges are those of the unstrained bulk crystals in HSE06, plus any spin–orbit shift from r²SCAN in VASP, lined up by the atoms' potentials in each slab's middle, and followed to the interface along any field there.", "check_against_measurements": {"summary": "The barriers were compared with published measurements on 249 pairs, whatever face was measured and with a pair's two barriers related by its measured gap, and were 0.45 eV off for electrons and 0.53 for holes (root mean square), with the largest misses on wide gaps. Their differences between two substrates under one metal beat predicting none, though for electrons only narrowly without the gaps of over 5 eV, but those between two metals on one substrate didn't: they were 0.44 eV off against 0.38, though 70% of those measured at 0.2 eV or more had the right sign. The works were compared with those of 62 pairs, mostly from liquid drops on ceramics or glass and then raised by 28% (the median by which the solid metals' calculated surface energies exceed their liquids' measured surface tensions), and were 0.76 J/m² too high on average, most of all on nitrides, SiC and diamond, and their differences were worse than predicting none (1.04 against 0.54 J/m²). The dipole is unchecked. Where two metals' barriers were calculated to differ by 0.65 eV or more, the measured difference was typically a third of that, so a ranking of metals is the calculation's, and may not hold in real contacts. The 25 electron barriers that were calculated at 0.6 eV or less, with 1.5 eV or more for holes, were 0.5 eV too low on average. About a fifth of the library was added after this comparison: most of its magnets, ordered alloys and semimetals, every crystal of over 24 atoms, and those with Pr, Nd or a noble gas. Eleven electron barriers with those metals, seven of them Cr's, were then 0.77 eV off, or 0.43 without Cr on BN, which was 2.2 eV too low. Three more were stopped unfinished.", "properties": {"electron barrier": {"bar": "missed, with an error in a change of substrate of 0.63 eV, against a bar of 0.40 and 1.31 for predicting no change", "least_change_taken_as_resolved": "0.65 eV"}, "hole barrier": {"bar": "missed, with an error in a change of substrate of 0.80 eV, against a bar of 0.40 and 1.71 for predicting no change", "least_change_taken_as_resolved": "0.8 eV"}}, "failed": {"a barrier's change between two metals on one substrate": "an error of 0.44 eV, against a bar of 0.40 and 0.38 for predicting no change", "work of separation": "an error in a change of 1.04 J/m², against a bar of 0.45 and 0.54 for predicting no change"}}, "known_limit": "Against measurements of liquid metals on crystals with a gap, this method's works of separation did worse than predicting no change. They are those of ideal, clean faces, and can be many times the measured ones, above all on diamond, SiC and nitrides. Our DFT code often warns that a k-mesh, which is shifted off Γ, lacks the crystal's symmetry. For 107 bulk crystals with that warning, the HSE06 gaps were within 0.1 eV of VASP's. Its effect on the slabs is untested.", "warnings": ["Nothing tests how far the two crystals would react in time, or whether this interface could be grown. Other faces, endings or oxygen contents can give very different values."], "substrate": {"formula": "SrMoO4", "space_group": "I4_1/a", "lattice_lengths_A": [5.392, 5.392, 11.893], "face": "(101)", "cells_in_the_ending": 1, "outer_planes_before_relaxing": "SrO, O at 0.5 Å, O at 0.9 Å, MoO at 1.4 Å", "on_the_relaxed_bare_face": "each element's outermost atom lies at a depth of 0.0 Å for O, 0.3 Å for Sr and 1.2 Å for Mo", "hse06_gap_eV": 5.18, "r2scan_rvv10_gap_without_spin_orbit_coupling_eV": 4.1, "spin_orbit_coupling_included": true, "bare_ionisation_energy_eV": 6.68, "bare_electron_affinity_eV": 1.5}, "film": {"formula": "Ru", "space_group": "P6_3/mmc", "lattice_lengths_A": [2.699, 2.699, 4.267], "face": "(10-10)", "cells_in_the_ending": 1, "outer_planes_before_relaxing": "Ru, Ru at 0.8 Å, Ru at 2.3 Å", "note": "The lattice lengths are the unstrained crystal's, and the bare levels the strained film's.", "bare_work_function_eV": 4.88}, "fit": "6 cells of Ru(10-10) on 2 of SrMoO₄(101), with [1-210] along [010], in 70.4 Å² and 156 atoms; the film is strained by +2.0% and −0.1% in the plane and −0.3% along its normal", "values": {"electron_barrier_eV": 1.02, "hole_barrier_eV": 4.16, "work_of_separation_J_per_m2": 0.87, "shortest_distance_across_A": 2.16, "interface_dipole_eV": 2.36}, "standard_errors": {}, "definitions": {"electron_barrier_eV": "The substrate's conduction edge less the Fermi level.", "hole_barrier_eV": "The Fermi level less the substrate's valence edge.", "work_of_separation_J_per_m2": "The energy to part the interface into two relaxed slabs, with the film still strained.", "shortest_distance_across_A": "The shortest distance between an atom of the substrate and one of the film.", "interface_dipole_eV": "How far joining raises the film's levels against the substrate's, from where a common vacuum level puts them."}, "search": ["the learned potential PET-MAD, with D3's dispersion, relaxed 32 placings, and has a work of separation of 0.98 J/m² for this one", "SrMoO₄ ends, before relaxing and in one cell of its face, in SrO, O at 0.5 Å, O at 0.9 Å, MoO at 1.4 Å", "Ru ends, before relaxing and in one cell of its face, in Ru, Ru at 0.8 Å, Ru at 2.3 Å"], "other_endings": [], "bonding": "shortest distance across 2.16 Å (Ru–O, the film's atom first); contacts within 1.17 times their covalent radii and 0.7 Å of both atoms' shortest: Ru–O 5.7 per nm² at 2.16–2.38 Å, Ru–Sr 5.7 per nm² at 3.18–3.40 Å", "structure": {"cell_A": [[5.392, 0.0, 0.0], [0.0, 13.058, 0.0], [0.0, 0.0, 44.8]], "symbols": "Sr O O O Mo O O Mo O O O Sr Sr O O O Mo O O Mo O O O Sr Sr O O O Mo O O Mo O O O Sr Sr O O O Mo O O Mo O O O Sr Sr O O O Mo O O Mo O O O Sr Sr O O O Mo O O Mo O O O Sr Sr O O O Mo O O Mo O O O Sr Sr O O O Mo O O Mo O O O Sr Ru Ru Ru Ru Ru Ru Ru Ru Ru Ru Ru Ru Ru Ru Ru Ru Ru Ru Ru Ru Ru Ru Ru Ru Ru Ru Ru Ru Ru Ru Ru Ru Ru Ru Ru Ru Ru Ru Ru Ru Ru Ru Ru Ru Ru Ru Ru Ru Ru Ru Ru Ru Ru Ru Ru Ru Ru Ru Ru Ru", "substrate_atoms": 96, "positions_from_the_learned_potential_A": [[2.76, 1.5, 7.54], [1.64, 6.13, 7.24], [3.32, 3.85, 7.62], [0.67, 2.8, 8.15], [2.7, 5.31, 8.38], [4.09, 6.39, 8.71], [4.12, 1.33, 9.53], [0.01, 2.55, 9.75], [1.89, 4.92, 9.93], [4.63, 3.97, 10.49], [1.33, 1.98, 10.8], [5.39, 6.34, 10.96], [2.7, 3.67, 12.18], [4.12, 1.54, 12.31], [3.46, 6.07, 12.65], [0.76, 5.15, 13.07], [5.39, 0.96, 13.4], [1.27, 2.17, 13.69], [4.12, 3.58, 14.34], [5.39, 4.78, 14.63], [4.63, 0.6, 14.97], [4.63, 6.2, 15.38], [1.27, 4.21, 15.73], [2.7, 2.08, 15.86], [2.7, 5.9, 17.09], [4.12, 3.77, 17.22], [0.76, 1.77, 17.56], [3.46, 0.85, 17.98], [5.39, 3.19, 18.31], [1.27, 4.4, 18.6], [4.12, 5.8, 19.25], [2.7, 0.48, 19.54], [4.63, 2.82, 19.88], [1.93, 1.9, 20.3], [1.25, 6.42, 20.66], [2.68, 4.29, 20.75], [0.0, 1.64, 21.98], [4.01, 5.89, 22.24], [0.81, 4.04, 22.55], [3.51, 3.01, 23.27], [0.01, 5.45, 23.26], [3.97, 0.06, 23.37], [1.32, 1.59, 24.38], [2.72, 2.59, 24.8], [4.83, 5.11, 24.89], [2.18, 4.07, 25.66], [3.83, 1.61, 25.82], [0.05, 12.65, 25.25], [0.06, 8.03, 7.54], [4.34, 12.66, 7.24], [0.62, 10.38, 7.62], [3.37, 9.33, 8.15], [0.0, 11.83, 8.38], [1.4, 12.91, 8.71], [1.42, 7.86, 9.53], [2.71, 9.08, 9.75], [4.59, 11.45, 9.93], [1.94, 10.5, 10.49], [4.03, 8.51, 10.8], [2.69, 12.87, 10.96], [5.39, 10.2, 12.18], [1.42, 8.07, 12.31], [0.76, 12.6, 12.65], [3.46, 11.68, 13.07], [2.7, 7.49, 13.4], [3.97, 8.7, 13.69], [1.42, 10.11, 14.34], [2.7, 11.31, 14.63], [1.93, 7.12, 14.97], [1.93, 12.73, 15.38], [3.97, 10.73, 15.73], [5.39, 8.61, 15.86], [5.39, 12.43, 17.09], [1.42, 10.3, 17.22], [3.46, 8.3, 17.56], [0.76, 7.38, 17.98], [2.7, 9.72, 18.31], [3.97, 10.93, 18.6], [1.42, 12.33, 19.25], [5.39, 7.01, 19.54], [1.93, 9.35, 19.88], [4.63, 8.43, 20.3], [3.96, 12.96, 20.65], [0.01, 10.83, 20.71], [2.72, 8.12, 21.91], [1.32, 12.52, 22.19], [3.48, 10.48, 22.35], [0.81, 9.68, 22.99], [2.71, 11.9, 23.1], [1.25, 6.74, 23.46], [4.25, 7.93, 24.1], [0.15, 9.08, 24.51], [2.14, 11.52, 24.71], [4.69, 10.29, 25.51], [1.47, 8.62, 25.65], [2.78, 6.53, 25.36], [3.04, 2.86, 37.56], [1.69, 5.03, 36.92], [1.69, 2.86, 35.4], [0.34, 5.03, 34.64], [3.04, 2.86, 33.05], [1.69, 5.04, 32.31], [1.68, 2.86, 30.75], [0.36, 5.05, 29.96], [3.04, 2.87, 28.52], [1.7, 4.92, 27.76], [3.04, 11.56, 37.56], [1.69, 0.68, 36.92], [1.69, 11.56, 35.4], [0.34, 0.68, 34.64], [3.04, 11.56, 33.05], [1.69, 0.68, 32.32], [1.68, 11.55, 30.72], [0.31, 0.67, 29.99], [3.01, 11.57, 28.42], [1.67, 0.7, 27.85], [3.04, 7.21, 37.56], [1.69, 9.38, 36.92], [1.69, 7.21, 35.4], [0.34, 9.39, 34.64], [3.04, 7.21, 33.05], [1.69, 9.39, 32.29], [1.7, 7.23, 30.72], [0.34, 9.38, 29.89], [3.07, 7.21, 28.45], [1.69, 9.34, 27.67], [0.34, 2.86, 37.56], [4.39, 5.03, 36.92], [4.39, 2.86, 35.4], [3.04, 5.03, 34.64], [0.34, 2.86, 33.05], [4.38, 5.04, 32.32], [4.38, 2.87, 30.76], [3.05, 5.06, 29.96], [0.33, 2.84, 28.48], [4.43, 5.02, 27.78], [0.34, 11.56, 37.56], [4.39, 0.68, 36.92], [4.39, 11.56, 35.4], [3.04, 0.68, 34.64], [0.34, 11.56, 33.05], [4.38, 0.68, 32.32], [4.38, 11.54, 30.72], [3.03, 0.67, 30.02], [0.33, 11.58, 28.45], [4.32, 0.76, 27.79], [0.34, 7.21, 37.56], [4.39, 9.38, 36.92], [4.39, 7.21, 35.4], [3.04, 9.39, 34.64], [0.34, 7.21, 33.05], [4.39, 9.39, 32.3], [4.4, 7.22, 30.72], [3.04, 9.38, 29.9], [0.35, 7.19, 28.41], [4.39, 9.46, 27.66]], "relaxed_positions_A": [[2.76, 1.5, 7.54], [1.64, 6.13, 7.24], [3.32, 3.85, 7.62], [0.67, 2.8, 8.15], [2.7, 5.31, 8.38], [4.09, 6.39, 8.71], [4.12, 1.33, 9.53], [0.01, 2.55, 9.75], [1.89, 4.92, 9.93], [4.63, 3.97, 10.49], [1.33, 1.98, 10.8], [5.39, 6.34, 10.96], [2.7, 3.67, 12.18], [4.12, 1.54, 12.31], [3.46, 6.07, 12.65], [0.76, 5.15, 13.07], [5.39, 0.96, 13.4], [1.27, 2.17, 13.69], [4.12, 3.58, 14.34], [5.39, 4.78, 14.63], [4.63, 0.6, 14.97], [4.63, 6.2, 15.38], [1.27, 4.21, 15.73], [2.7, 2.08, 15.86], [2.7, 5.9, 17.09], [4.12, 3.77, 17.22], [0.76, 1.77, 17.56], [3.46, 0.85, 17.98], [5.39, 3.19, 18.31], [1.27, 4.4, 18.6], [4.12, 5.8, 19.25], [2.7, 0.48, 19.54], [4.63, 2.82, 19.88], [1.93, 1.9, 20.3], [1.26, 6.42, 20.64], [2.69, 4.28, 20.81], [-0.01, 1.66, 22.04], [4.03, 5.92, 22.2], [0.79, 4.04, 22.52], [3.49, 3.02, 23.23], [0.0, 5.46, 23.25], [3.92, 0.08, 23.36], [1.26, 1.61, 24.33], [2.68, 2.59, 24.76], [4.82, 5.11, 24.86], [2.17, 4.06, 25.66], [3.73, 1.59, 25.83], [-0.0, 12.7, 25.25], [0.06, 8.03, 7.54], [4.34, 12.66, 7.24], [0.62, 10.38, 7.62], [3.37, 9.33, 8.15], [0.0, 11.83, 8.38], [1.4, 12.91, 8.71], [1.42, 7.86, 9.53], [2.71, 9.08, 9.75], [4.59, 11.45, 9.93], [1.94, 10.5, 10.49], [4.03, 8.51, 10.8], [2.69, 12.87, 10.96], [5.39, 10.2, 12.18], [1.42, 8.07, 12.31], [0.76, 12.6, 12.65], [3.46, 11.68, 13.07], [2.7, 7.49, 13.4], [3.97, 8.7, 13.69], [1.42, 10.11, 14.34], [2.7, 11.31, 14.63], [1.93, 7.12, 14.97], [1.93, 12.73, 15.38], [3.97, 10.73, 15.73], [5.39, 8.61, 15.86], [5.39, 12.43, 17.09], [1.42, 10.3, 17.22], [3.46, 8.3, 17.56], [0.76, 7.38, 17.98], [2.7, 9.72, 18.31], [3.97, 10.93, 18.6], [1.42, 12.33, 19.25], [5.39, 7.01, 19.54], [1.93, 9.35, 19.88], [4.63, 8.43, 20.3], [3.95, 12.96, 20.64], [0.01, 10.83, 20.75], [2.73, 8.13, 21.95], [1.3, 12.54, 22.15], [3.47, 10.5, 22.34], [0.81, 9.66, 22.94], [2.68, 11.9, 23.1], [1.27, 6.71, 23.43], [4.27, 7.91, 24.1], [0.14, 9.11, 24.5], [2.09, 11.53, 24.69], [4.67, 10.34, 25.43], [1.47, 8.63, 25.61], [2.76, 6.52, 25.36], [3.07, 2.86, 37.55], [1.72, 5.03, 36.91], [1.72, 2.86, 35.39], [0.37, 5.03, 34.63], [3.07, 2.86, 33.04], [1.72, 5.04, 32.3], [1.72, 2.85, 30.73], [0.38, 5.03, 29.96], [3.07, 2.88, 28.5], [1.73, 4.9, 27.74], [3.07, 11.56, 37.55], [1.72, 0.68, 36.91], [1.72, 11.57, 35.39], [0.37, 0.68, 34.63], [3.07, 11.57, 33.04], [1.72, 0.68, 32.31], [1.72, 11.53, 30.7], [0.37, 0.68, 29.98], [3.04, 11.57, 28.41], [1.71, 0.68, 27.82], [3.07, 7.21, 37.55], [1.72, 9.39, 36.91], [1.72, 7.21, 35.39], [0.37, 9.39, 34.63], [3.07, 7.21, 33.04], [1.72, 9.38, 32.28], [1.73, 7.22, 30.69], [0.38, 9.38, 29.89], [3.11, 7.22, 28.44], [1.72, 9.27, 27.66], [0.37, 2.86, 37.55], [4.42, 5.03, 36.91], [4.42, 2.86, 35.39], [3.07, 5.03, 34.63], [0.37, 2.86, 33.04], [4.42, 5.04, 32.3], [4.42, 2.88, 30.73], [3.09, 5.05, 29.95], [0.37, 2.84, 28.46], [4.45, 5.05, 27.77], [0.37, 11.56, 37.55], [4.42, 0.68, 36.91], [4.42, 11.57, 35.39], [3.07, 0.68, 34.63], [0.37, 11.57, 33.04], [4.41, 0.68, 32.31], [4.41, 11.56, 30.7], [3.05, 0.68, 30.0], [0.38, 11.59, 28.45], [4.35, 0.79, 27.79], [0.37, 7.21, 37.55], [4.42, 9.39, 36.91], [4.42, 7.21, 35.39], [3.07, 9.39, 34.63], [0.37, 7.21, 33.04], [4.42, 9.39, 32.28], [4.43, 7.24, 30.69], [3.08, 9.39, 29.9], [0.37, 7.19, 28.41], [4.43, 9.53, 27.66]], "largest_force_eV_per_A": 0.045}, "run_times": ["structure search with the learned potential PET-MAD and D3 (156 atoms): 289 s on 16 vCPUs (AMD EPYC).", "r²SCAN+rVV10 potentials and edges of a bulk crystal in our DFT code (12 atoms): 10 s on 16 vCPUs (Intel Xeon).", "HSE06 band edges of a bulk crystal in our DFT code (12 atoms): 11 s on 16 vCPUs (AMD EPYC).", "r²SCAN+rVV10 relaxation of a slab in our DFT code, 3 runs (60 to 156 atoms): 56 to 744 s each on 16 vCPUs (AMD EPYC, Intel Xeon).", "r²SCAN+rVV10 single point of a slab in our DFT code (156 atoms): 229 s on 60 vCPUs (Intel Xeon).", "r²SCAN+rVV10 single point of a slab in our DFT code, 2 runs (60 to 96 atoms): 124 to 155 s each on 16 vCPUs (AMD EPYC, Intel Xeon)."]}